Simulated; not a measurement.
{"material": "P6₃/mmc Sm(0001) on F-43m ZnTe(110)", "family": "metals on semiconductors and insulators", "design": {"substrate": "ZnTe", "film": "Sm", "fit": 1}, "method": "One abrupt interface between two stoichiometric slabs in vacuum, at 0 K, with the film strained to the substrate. Indices are on the axes of each space group's standard setting. Each crystal was relaxed beforehand in r²SCAN+rVV10 in VASP. The learned potential PET-MAD ranked its faces and endings, and with D3 chose the arrangement, and but for magnetic metals and some other magnets set the film's thinning and inner displacements and each slab's far face, which DFT holds as they are. r²SCAN+rVV10 in our DFT code (PAW, 480 eV, dipole correction) relaxed up to 6 Å on each side of the interface, and the same atoms of each slab alone, for up to three pairs of endings. The values are those of the pair with the highest work of separation less the cost of its two cuts, which is the potential's less what the bare slabs gain in DFT. Band edges are those of the unstrained bulk crystals in HSE06, plus any spin–orbit shift from r²SCAN in VASP, lined up by the atoms' potentials in each slab's middle, and followed to the interface along any field there.", "check_against_measurements": {"summary": "The barriers were compared with published measurements on 249 pairs, whatever face was measured and with a pair's two barriers related by its measured gap, and were 0.45 eV off for electrons and 0.53 for holes (root mean square), with the largest misses on wide gaps. Their differences between two substrates under one metal beat predicting none, though for electrons only narrowly without the gaps of over 5 eV, but those between two metals on one substrate didn't: they were 0.44 eV off against 0.38, though 70% of those measured at 0.2 eV or more had the right sign. The works were compared with those of 62 pairs, mostly from liquid drops on ceramics or glass and then raised by 28% (the median by which the solid metals' calculated surface energies exceed their liquids' measured surface tensions), and were 0.76 J/m² too high on average, most of all on nitrides, SiC and diamond, and their differences were worse than predicting none (1.04 against 0.54 J/m²). The dipole is unchecked. Where two metals' barriers were calculated to differ by 0.65 eV or more, the measured difference was typically a third of that, so a ranking of metals is the calculation's, and may not hold in real contacts. The 25 electron barriers that were calculated at 0.6 eV or less, with 1.5 eV or more for holes, were 0.5 eV too low on average. About a fifth of the library was added after this comparison: most of its magnets, ordered alloys and semimetals, every crystal of over 24 atoms, and those with Pr, Nd or a noble gas. Eleven electron barriers with those metals, seven of them Cr's, were then 0.77 eV off, or 0.43 without Cr on BN, which was 2.2 eV too low. Three more were stopped unfinished.", "properties": {"electron barrier": {"bar": "missed, with an error in a change of substrate of 0.63 eV, against a bar of 0.40 and 1.31 for predicting no change", "least_change_taken_as_resolved": "0.65 eV"}, "hole barrier": {"bar": "missed, with an error in a change of substrate of 0.80 eV, against a bar of 0.40 and 1.71 for predicting no change", "least_change_taken_as_resolved": "0.8 eV"}}, "failed": {"a barrier's change between two metals on one substrate": "an error of 0.44 eV, against a bar of 0.40 and 0.38 for predicting no change", "work of separation": "an error in a change of 1.04 J/m², against a bar of 0.45 and 0.54 for predicting no change"}}, "known_limit": "Against measurements of liquid metals on crystals with a gap, this method's works of separation did worse than predicting no change. They are those of ideal, clean faces, and can be many times the measured ones, above all on diamond, SiC and nitrides. Where our DFT code holds a lanthanide's 4f shell in the core, it uses pslibrary's PAW files with an added f projector. That projector was set by agreement with VASP, so a repeat in VASP isn't wholly independent. Our DFT code often warns that a k-mesh, which is shifted off Γ, lacks the crystal's symmetry. For 107 bulk crystals with that warning, the HSE06 gaps were within 0.1 eV of VASP's. Its effect on the slabs is untested.", "warnings": ["The 4f electrons of Sm are held in the core, as for a trivalent atom, by pslibrary's PAW files with an added f projector that was set by agreement with VASP.", "Nothing tests how far the two crystals would react in time, or whether this interface could be grown. Other faces, endings or oxygen contents can give very different values."], "caution": "Some of these results are doubtful; see the notes after them.", "substrate": {"formula": "ZnTe", "space_group": "F-43m", "lattice_lengths_A": [6.085, 6.085, 6.085], "face": "(110)", "cells_in_the_ending": 1, "outer_planes_before_relaxing": "ZnTe, ZnTe at 2.2 Å", "on_the_relaxed_bare_face": "each element's outermost atom lies at a depth of 0.0 Å for Te and 0.7 Å for Zn", "hse06_gap_eV": 2.03, "r2scan_rvv10_gap_without_spin_orbit_coupling_eV": 1.83, "spin_orbit_coupling_included": true, "bare_ionisation_energy_eV": 5.37, "bare_electron_affinity_eV": 3.34}, "film": {"formula": "Sm", "space_group": "P6_3/mmc", "lattice_lengths_A": [3.631, 3.631, 11.685], "face": "(0001)", "cells_in_the_ending": 1, "outer_planes_before_relaxing": "Sm, Sm at 2.9 Å", "note": "The lattice lengths are the unstrained crystal's, and the bare levels the strained film's.", "bare_work_function_eV": 3.41}, "fit": "12 cells of Sm(0001) on 5 of ZnTe(110), with [1-210] along [1-11], in 130.9 Å² and 138 atoms; the film is strained by −1.2% and −3.2% in the plane and +1.5% along its normal", "values": {"electron_barrier_eV": 0.81, "hole_barrier_eV": 1.22, "work_of_separation_J_per_m2": 1.75, "shortest_distance_across_A": 2.89, "interface_dipole_eV": -0.73}, "standard_errors": {}, "definitions": {"electron_barrier_eV": "The substrate's conduction edge less the Fermi level.", "hole_barrier_eV": "The Fermi level less the substrate's valence edge.", "work_of_separation_J_per_m2": "The energy to part the interface into two relaxed slabs, with the film still strained.", "shortest_distance_across_A": "The shortest distance between an atom of the substrate and one of the film.", "interface_dipole_eV": "How far joining raises the film's levels against the substrate's, from where a common vacuum level puts them."}, "search": ["the learned potential PET-MAD, with D3's dispersion, relaxed 32 placings, and has a work of separation of 1.80 J/m² for this one", "ZnTe ends, before relaxing and in one cell of its face, in ZnTe, ZnTe at 2.2 Å", "Sm ends, before relaxing and in one cell of its face, in Sm, Sm at 2.9 Å", "the potential has no spin, and was given Y in place of Sm"], "other_endings": [], "bonding": "shortest distance across 2.89 Å (Sm–Zn, the film's atom first); contacts within 1.17 times their covalent radii and 0.7 Å of both atoms' shortest: Sm–Zn 13.7 per nm² at 2.89–3.62 Å, Sm–Te 14.5 per nm² at 3.01–3.72 Å", "structure": {"cell_A": [[-8.606, 6.085, 0.0], [-4.303, -12.171, 0.0], [0.0, 0.0, 43.2]], "symbols": "Zn Te Zn Te Zn Te Zn Te Zn Te Zn Te Zn Te Zn Te Zn Te Zn Te Zn Te Zn Te Zn Te Zn Te Zn Te Zn Te Zn Te Zn Te Zn Te Zn Te Zn Te Zn Te Zn Te Zn Te Zn Te Zn Te Zn Te Zn Te Zn Te Zn Te Zn Te Zn Te Zn Te Zn Te Zn Te Zn Te Zn Te Zn Te Zn Te Zn Te Zn Te Zn Te Zn Te Zn Te Zn Te Sm Sm Sm Sm Sm Sm Sm Sm Sm Sm Sm Sm Sm Sm Sm Sm Sm Sm Sm Sm Sm Sm Sm Sm Sm Sm Sm Sm Sm Sm Sm Sm Sm Sm Sm Sm Sm Sm Sm Sm Sm Sm Sm Sm Sm Sm Sm Sm", "substrate_atoms": 90, "positions_from_the_learned_potential_A": [[-8.61, -6.55, 8.08], [-6.46, -1.69, 7.36], [-6.46, -3.03, 9.62], [-8.61, -4.56, 9.72], [-8.61, -0.01, 11.87], [-6.45, -1.54, 11.82], [-6.45, -3.04, 13.99], [-8.61, -4.56, 13.99], [-8.61, -6.09, 16.14], [-6.45, -1.52, 16.14], [-6.45, -3.04, 18.29], [-8.61, -4.56, 18.29], [-8.6, -6.09, 20.44], [-6.45, -1.55, 20.46], [-6.35, -2.98, 22.65], [-8.51, -4.51, 22.6], [-9.14, -4.41, 25.18], [-6.14, -1.43, 24.89], [-8.61, -0.47, 8.08], [-6.46, 4.4, 7.36], [-6.46, 3.06, 9.62], [-8.61, 1.53, 9.72], [-8.61, 6.07, 11.87], [-6.45, 4.55, 11.82], [-6.45, 3.04, 13.99], [-8.61, 1.52, 13.99], [-8.61, -0.0, 16.14], [-10.76, -7.61, 16.14], [-6.45, 3.04, 18.29], [-8.61, 1.52, 18.29], [-8.61, -0.06, 20.37], [-10.78, -7.56, 20.48], [-6.54, 2.94, 22.48], [-8.69, 1.43, 22.52], [-8.92, 0.48, 25.02], [-6.66, 3.46, 25.13], [-4.31, -6.55, 8.08], [-2.15, -1.69, 7.36], [-2.15, -3.03, 9.62], [-4.31, -4.56, 9.72], [-4.3, -0.01, 11.87], [-2.15, -1.54, 11.82], [-2.15, -3.04, 13.99], [-4.3, -4.56, 13.99], [-4.3, -6.09, 16.14], [-2.15, -1.52, 16.14], [-2.15, -3.04, 18.29], [-4.3, -4.56, 18.29], [-4.29, -6.03, 20.46], [-2.14, -1.51, 20.41], [-2.2, -3.06, 22.48], [-4.28, -4.64, 22.74], [-3.02, -5.27, 25.06], [-2.31, -1.34, 24.58], [-4.31, -0.47, 8.08], [-6.46, -7.77, 7.36], [-6.46, -9.11, 9.62], [-4.31, 1.53, 9.72], [-8.61, -6.1, 11.87], [-6.45, -7.62, 11.82], [-6.45, -9.13, 13.99], [-4.3, 1.52, 13.99], [-4.3, -0.0, 16.14], [-6.45, -7.61, 16.14], [-6.45, -9.13, 18.29], [-4.3, 1.52, 18.29], [-4.31, -0.08, 20.34], [-6.42, -7.56, 20.43], [-6.46, -9.15, 22.47], [-4.33, 1.55, 22.38], [-4.4, 0.87, 24.89], [-6.77, -7.95, 24.85], [-8.61, 5.62, 8.08], [-10.76, -1.69, 7.36], [-10.76, -3.03, 9.62], [-4.31, -10.64, 9.72], [-4.3, -6.1, 11.87], [-10.76, -1.54, 11.82], [-10.76, -3.04, 13.99], [-4.3, -10.65, 13.99], [0.0, 0.0, 16.14], [-10.76, -1.52, 16.14], [-10.76, -3.04, 18.29], [-4.3, -10.65, 18.29], [-4.32, -12.14, 20.45], [-10.79, -1.51, 20.43], [-10.73, -3.1, 22.47], [-4.27, -10.73, 22.73], [-11.41, -5.75, 25.14], [-10.73, -1.92, 24.97], [-6.13, -0.56, 35.84], [-6.95, 1.32, 33.01], [-4.85, 1.15, 30.09], [-6.9, 1.05, 27.17], [-6.49, -4.11, 35.84], [-7.31, -2.23, 33.01], [-5.4, -2.31, 29.97], [-7.9, -2.32, 27.12], [-6.85, -7.66, 35.84], [-7.67, -5.78, 33.01], [-5.6, -5.86, 29.89], [-7.84, -5.91, 27.23], [-2.9, 0.96, 35.84], [-8.03, -9.33, 33.01], [-5.87, -9.53, 29.64], [-4.06, 2.85, 27.12], [-3.26, -2.59, 35.84], [-4.08, -0.71, 33.01], [-1.77, -0.83, 29.81], [-3.93, -0.7, 27.23], [-3.62, -6.14, 35.84], [-4.44, -4.26, 33.01], [-2.53, -4.16, 30.02], [-4.78, -3.93, 26.88], [-3.98, -9.69, 35.84], [-4.8, -7.81, 33.01], [-2.81, -7.89, 30.16], [-4.72, -7.51, 26.94], [-8.64, 5.02, 35.84], [-5.16, -11.36, 33.01], [-11.7, -5.39, 30.42], [-5.58, -10.91, 25.69], [-9.0, 1.47, 35.84], [-1.21, -2.74, 33.01], [-7.82, 3.02, 30.07], [-9.64, 3.1, 26.7], [-9.36, -2.08, 35.84], [-10.18, -0.2, 33.01], [-8.19, -0.37, 30.11], [-10.38, -0.02, 27.49], [-9.72, -5.63, 35.84], [-10.54, -3.75, 33.01], [-8.58, -3.95, 30.08], [-10.98, -3.84, 27.41], [-5.77, 2.99, 35.84], [-10.9, -7.3, 33.01], [-8.83, -7.5, 30.1], [-11.24, -7.14, 27.67]], "relaxed_positions_A": [[-8.61, -6.55, 8.08], [-6.46, -1.69, 7.36], [-6.46, -3.03, 9.62], [-8.61, -4.56, 9.72], [-8.61, -0.01, 11.87], [-6.45, -1.54, 11.82], [-6.45, -3.04, 13.99], [-8.61, -4.56, 13.99], [-8.61, -6.09, 16.14], [-6.45, -1.52, 16.14], [-6.45, -3.04, 18.29], [-8.61, -4.56, 18.29], [-8.6, -6.1, 20.44], [-6.44, -1.54, 20.44], [-6.36, -2.95, 22.66], [-8.51, -4.5, 22.55], [-9.07, -4.34, 25.13], [-6.23, -1.3, 24.81], [-8.61, -0.47, 8.08], [-6.46, 4.4, 7.36], [-6.46, 3.06, 9.62], [-8.61, 1.53, 9.72], [-8.61, 6.07, 11.87], [-6.45, 4.55, 11.82], [-6.45, 3.04, 13.99], [-8.61, 1.52, 13.99], [-8.61, 0.0, 16.14], [-10.76, -7.61, 16.14], [-6.45, 3.04, 18.29], [-8.61, 1.52, 18.29], [-8.6, -0.05, 20.39], [-10.78, -7.57, 20.47], [-6.52, 2.92, 22.49], [-8.68, 1.43, 22.53], [-8.84, 0.39, 25.02], [-6.61, 3.5, 25.13], [-4.31, -6.55, 8.08], [-2.15, -1.69, 7.36], [-2.15, -3.03, 9.62], [-4.31, -4.56, 9.72], [-4.3, -0.01, 11.87], [-2.15, -1.54, 11.82], [-2.15, -3.04, 13.99], [-4.3, -4.56, 13.99], [-4.3, -6.09, 16.14], [-2.15, -1.52, 16.14], [-2.15, -3.04, 18.29], [-4.3, -4.56, 18.29], [-4.3, -6.02, 20.48], [-2.13, -1.51, 20.4], [-2.21, -3.09, 22.47], [-4.31, -4.64, 22.75], [-2.98, -5.23, 25.06], [-2.35, -1.33, 24.48], [-4.31, -0.47, 8.08], [-6.46, -7.77, 7.36], [-6.46, -9.11, 9.62], [-4.31, 1.53, 9.72], [-8.61, -6.1, 11.87], [-6.45, -7.62, 11.82], [-6.45, -9.13, 13.99], [-4.3, 1.52, 13.99], [-4.3, 0.0, 16.14], [-6.45, -7.61, 16.14], [-6.45, -9.13, 18.29], [-4.3, 1.52, 18.29], [-4.3, -0.07, 20.37], [-6.42, -7.57, 20.42], [-6.42, -9.13, 22.5], [-4.29, 1.57, 22.39], [-4.45, 0.92, 24.92], [-6.74, -7.92, 24.84], [-8.61, 5.62, 8.08], [-10.76, -1.69, 7.36], [-10.76, -3.03, 9.62], [-4.31, -10.64, 9.72], [-4.3, -6.1, 11.87], [-10.76, -1.54, 11.82], [-10.76, -3.04, 13.99], [-4.3, -10.65, 13.99], [0.0, 0.0, 16.14], [-10.76, -1.52, 16.14], [-10.76, -3.04, 18.29], [-4.3, -10.65, 18.29], [-4.32, -12.13, 20.47], [-10.79, -1.49, 20.41], [-10.72, -3.08, 22.46], [-4.25, -10.71, 22.7], [-11.28, -5.78, 25.14], [-10.76, -1.91, 24.94], [-6.15, -0.61, 36.02], [-6.98, 1.27, 33.19], [-4.85, 1.12, 30.21], [-6.89, 1.16, 27.24], [-6.51, -4.16, 36.02], [-7.33, -2.28, 33.19], [-5.39, -2.33, 30.11], [-7.83, -2.31, 27.21], [-6.87, -7.71, 36.02], [-7.69, -5.83, 33.19], [-5.67, -5.93, 30.03], [-7.93, -5.88, 27.31], [-2.93, 0.91, 36.02], [-8.05, -9.38, 33.19], [-5.9, -9.61, 29.75], [-4.02, 2.87, 27.22], [-3.29, -2.64, 36.02], [-4.11, -0.76, 33.19], [-1.86, -0.87, 29.97], [-3.99, -0.81, 27.23], [-3.64, -6.19, 36.02], [-4.46, -4.31, 33.19], [-2.58, -4.23, 30.14], [-4.8, -4.11, 27.13], [-4.0, -9.74, 36.02], [-4.82, -7.86, 33.19], [-2.81, -7.92, 30.3], [-4.73, -7.58, 27.1], [-8.66, 4.97, 36.02], [-5.18, -11.41, 33.19], [-11.74, -5.43, 30.53], [-5.58, -10.92, 25.7], [-9.02, 1.42, 36.02], [-1.24, -2.79, 33.19], [-7.87, 2.99, 30.18], [-9.63, 3.08, 26.6], [-9.38, -2.13, 36.02], [-10.2, -0.25, 33.19], [-8.18, -0.37, 30.25], [-10.39, -0.04, 27.53], [-9.74, -5.68, 36.02], [-10.56, -3.8, 33.19], [-8.58, -3.96, 30.2], [-10.93, -3.84, 27.44], [-5.8, 2.94, 36.02], [-10.92, -7.35, 33.19], [-8.85, -7.53, 30.22], [-11.4, -7.12, 27.73]], "largest_force_eV_per_A": 0.047}, "notes_on_the_results": {"warnings": ["The joined cell has rearranged, moving an atom of Zn in ZnTe by 1.8 Å and an atom of Sm in Sm by 1.7 Å, and another search could end elsewhere.", "The crystals have begun to react or mix, and the values include that. These atoms have lost at least half of their shortest bonds to their own crystal, and are bonded to the other: 1 Te of ZnTe (from Zn to Sm)."]}, "run_times": ["structure search with the learned potential PET-MAD and D3 (138 atoms): 273 s on 16 vCPUs (AMD EPYC).", "r²SCAN+rVV10 potentials and edges of a bulk crystal in our DFT code (2 atoms): 4 s on 16 vCPUs (AMD EPYC).", "HSE06 band edges of a bulk crystal in our DFT code (2 atoms): 26 s on 16 vCPUs (Intel Xeon).", "r²SCAN+rVV10 relaxation of a slab in our DFT code, 2 runs (90 to 138 atoms): 79 to 884 s each on 16 vCPUs (AMD EPYC, Intel Xeon).", "r²SCAN+rVV10 single point of a slab in our DFT code (138 atoms): 342 s on 60 vCPUs (Intel Xeon).", "r²SCAN+rVV10 single point of a slab in our DFT code (90 atoms): 139 s on 16 vCPUs (AMD EPYC).", "r²SCAN+rVV10 relaxation of a slab in our DFT code (48 atoms): 138 s on 16 vCPUs (Intel Xeon).", "r²SCAN+rVV10 single point of a slab in our DFT code (48 atoms): 251 s on 16 vCPUs (Intel Xeon)."]}